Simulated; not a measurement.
{"series": "Adsorption of the compounds MCl4 on chlorinated monoclinic HfO₂(-111), with 2.3 terminal Cl and 6.9 bridging Cl per nm²", "what_changes": "the central atom M", "about": "These values are gathered from the members' own records, and the series may have further members that aren't given here. A pair of members is compared in the methods that have both. The methods disagree on it if two put it in opposite orders, each by more than any stated margin, and it's otherwise too close to tell if one is within that margin. Signs are counted likewise. A percentage is null where the mean size is within the margin. Agreement between methods doesn't show that they're right.", "quantities": [{"quantity": "adsorption energy, in eV", "methods_and_checks": ["Plane-wave PAW DFT, with one adsorbate in a periodic slab's cell. A learned potential proposed the poses, r²SCAN+rVV10 relaxed the best, and the other functionals took its lowest structure, which they relaxed again on metals and left as it was elsewhere, so another form may be lower in them. Each value is for the lowest structure found in which the adsorbate stays whole, counted from the clean slab and the free adsorbate, and is negative for binding. A member that reacted in every start, or in effect in its lowest structure, is missing. Reactions weren't searched for and no barrier was calculated, so a member with no remark on a lower product may be only metastable too. Members can also differ in their cell, as each one's coverage shows, and unlike surfaces in their slab's thickness and in how fully they're ended."], "members": [{"member": "SiCl4", "note": "0.8 per nm²; no bond to the surface; its class is unchecked against measurements", "r²SCAN+rVV10": -0.36, "rev-vdW-DF2": -0.33, "RPBE-D3": -0.35, "HSE06-D3": -0.52, "ωB97M-V": -0.43}, {"member": "TiCl4", "note": "0.8 per nm²; no bond to the surface; its class is unchecked against measurements", "r²SCAN+rVV10": -0.38, "rev-vdW-DF2": -0.34, "RPBE-D3": -0.39, "HSE06-D3": -0.58, "ωB97M-V": -0.44}, {"member": "ZrCl4", "note": "0.8 per nm²; Zr bonded to the surface's Cl at 2.84 Å; its class is unchecked against measurements", "r²SCAN+rVV10": -0.57, "rev-vdW-DF2": -0.47, "RPBE-D3": -0.43, "HSE06-D3": -0.8, "ωB97M-V": -0.66}, {"member": "HfCl4", "note": "0.8 per nm²; Hf bonded to the surface's Cl at 2.82 Å; its class is unchecked against measurements", "r²SCAN+rVV10": -0.55, "rev-vdW-DF2": -0.44, "RPBE-D3": -0.42, "HSE06-D3": -0.78, "ωB97M-V": -0.63}], "agreement": {"margin": 0.05, "all methods": {"on_each_member's_sign": {"agree": 4, "disagree": 0}, "on_each_pair's_order": {"agree": 2, "disagree": 0, "too_close_to_tell": 4}}, "rev-vdW-DF2 against r²SCAN+rVV10": {"on_each_member's_sign": {"agree": 4, "disagree": 0}, "on_each_pair's_order": {"agree": 4, "disagree": 0, "too_close_to_tell": 2}, "mean_difference": 0.07, "mean_absolute_difference_as_percent_of_the_mean_size": 15.1, "mean_absolute_difference_in_changes_between_members_as_percent_of_their_mean_size": 37.5}, "RPBE-D3 against r²SCAN+rVV10": {"on_each_member's_sign": {"agree": 4, "disagree": 0}, "on_each_pair's_order": {"agree": 2, "disagree": 0, "too_close_to_tell": 4}, "mean_difference": 0.0675, "mean_absolute_difference_as_percent_of_the_mean_size": 15.6, "mean_absolute_difference_in_changes_between_members_as_percent_of_their_mean_size": 71.2}, "HSE06-D3 against r²SCAN+rVV10": {"on_each_member's_sign": {"agree": 4, "disagree": 0}, "on_each_pair's_order": {"agree": 4, "disagree": 0, "too_close_to_tell": 2}, "mean_difference": -0.205, "mean_absolute_difference_as_percent_of_the_mean_size": 44.1, "mean_absolute_difference_in_changes_between_members_as_percent_of_their_mean_size": 30.0}, "ωB97M-V against r²SCAN+rVV10": {"on_each_member's_sign": {"agree": 4, "disagree": 0}, "on_each_pair's_order": {"agree": 4, "disagree": 0, "too_close_to_tell": 2}, "mean_difference": -0.075, "mean_absolute_difference_as_percent_of_the_mean_size": 16.1, "mean_absolute_difference_in_changes_between_members_as_percent_of_their_mean_size": 12.5}}}]}